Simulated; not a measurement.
{"material": "P-3m1 SrMg₂Bi₂(0001) on Pnna BiTaO₄(010)", "family": "junctions of semiconductors and insulators", "design": {"substrate": "BiTaO4", "film": "SrMg2Bi2", "fit": 1}, "method": "One abrupt interface between two stoichiometric slabs in vacuum, at 0 K, with the film strained to the substrate. Indices are on the axes of each space group's standard setting. Each crystal was relaxed beforehand in r²SCAN+rVV10 in VASP. The learned potential PET-MAD ranked its faces and endings, and with D3 chose the arrangement, and but for magnetic metals and some other magnets set the film's thinning and inner displacements and each slab's far face, which DFT holds as they are. r²SCAN+rVV10 in our DFT code (PAW, 480 eV, dipole correction) relaxed up to 6 Å on each side of the interface, and the same atoms of each slab alone, for up to three pairs of endings. The values are those of the pair with the highest work of separation less the cost of its two cuts, which is the potential's less what the bare slabs gain in DFT. Band edges are those of the unstrained bulk crystals in HSE06, plus any spin–orbit shift, lined up by the atoms' potentials in each slab's middle, and followed to the interface along any field there. The spin–orbit shifts of BiTaO₄ and SrMg₂Bi₂ are HSE06's own, on that build. They're how far the whole zone's edges move, against the mean potential, when the coupling is turned on.", "check_against_measurements": {"summary": "The valence offsets were compared with published measurements on 103 pairs, whatever face was measured, and the conduction offsets on 40, many of them derived from measured gaps. They were 0.91 and 0.93 eV off (root mean square). Half of the valence offsets were within 0.38 eV, but 19 missed by over 1 eV, and the worst by 3.9 eV. Sorted afterwards, those with a face that is said to be made neutral by a partly filled plane, or with a warning of a field, did no better than predicting no change, and those with a gap of over 6 eV were about 1.2 eV off. The work and the dipole are unchecked. About a fifth of the library was added after this comparison: most of its magnets, ordered alloys and semimetals, every crystal of over 24 atoms, and those with Pr, Nd or a noble gas.", "properties": {"valence offset": {"bar": "missed, with a mean error in a change of 0.92 eV, against a bar of 0.35 and 1.76 for predicting no change", "least_change_taken_as_resolved": "0.95 eV"}, "conduction offset": {"bar": "missed, with a mean error in a change of 0.70 eV, against a bar of 0.35 and 1.42 for predicting no change", "least_change_taken_as_resolved": "0.95 eV"}}}, "warnings": ["Nothing tests how far the two crystals would react in time, or whether this interface could be grown. Other faces, endings or oxygen contents can give very different values."], "caution": "Some of these results are doubtful; see the notes after them.", "substrate": {"formula": "BiTaO4", "space_group": "Pnna", "lattice_lengths_A": [5.634, 11.756, 4.963], "face": "(010)", "cells_in_the_ending": 1, "outer_planes_before_relaxing": "Bi, O₂ at 1.1 Å, O₂ at 2.3 Å, Ta₂ at 2.9 Å (the cut goes through a plane of Bi₂, and leaves it partly filled, with Bi)", "on_the_relaxed_bare_face": "each element's outermost atom lies at a depth of 0.0 Å for Bi, 0.4 Å for O and 2.2 Å for Ta", "hse06_gap_eV": 4.14, "r2scan_rvv10_gap_without_spin_orbit_coupling_eV": 3.47, "spin_orbit_coupling_included": true, "bare_ionisation_energy_eV": 5.97, "bare_electron_affinity_eV": 1.83}, "film": {"formula": "SrMg2Bi2", "space_group": "P-3m1", "lattice_lengths_A": [4.796, 4.796, 7.939], "face": "(0001)", "cells_in_the_ending": 1, "outer_planes_before_relaxing": "Mg, Bi at 1.0 Å, Sr at 3.0 Å", "on_the_relaxed_bare_face": "each element's outermost atom lies at a depth of 0.0 Å for Mg, 0.5 Å for Bi and 2.6 Å for Sr", "note": "The lattice lengths are the unstrained crystal's, and the bare levels the strained film's.", "hse06_gap_eV": 0.48, "r2scan_rvv10_gap_without_spin_orbit_coupling_eV": 1.14, "spin_orbit_coupling_included": true, "bare_ionisation_energy_eV": 3.63, "bare_electron_affinity_eV": 3.15}, "fit": "4 cells of SrMg₂Bi₂(0001) on 3 of BiTaO₄(010), with [11-20] along [001], in 83.9 Å² and 204 atoms; the film is strained by +3.5% and +1.7% in the plane and −1.6% along its normal", "values": {"valence_offset_eV": 3.32, "conduction_offset_eV": -0.33, "work_of_separation_J_per_m2": 1.75, "shortest_distance_across_A": 1.94, "interface_dipole_eV": 0.99, "alignment": "straddling (type I), with the lower conduction edge in SrMg₂Bi₂ and the higher valence edge in SrMg₂Bi₂"}, "standard_errors": {}, "definitions": {"valence_offset_eV": "The film's valence edge less the substrate's.", "conduction_offset_eV": "The film's conduction edge less the substrate's.", "work_of_separation_J_per_m2": "The energy to part the interface into two relaxed slabs, with the film still strained.", "shortest_distance_across_A": "The shortest distance between an atom of the substrate and one of the film.", "interface_dipole_eV": "How far joining raises the film's levels against the substrate's, from where a common vacuum level puts them."}, "search": ["the learned potential PET-MAD, with D3's dispersion, relaxed 32 placings, and has a work of separation of 1.73 J/m² for this one", "BiTaO₄ ends, before relaxing and in one cell of its face, in Bi, O₂ at 1.1 Å, O₂ at 2.3 Å, Ta₂ at 2.9 Å (the cut goes through a plane of Bi₂, and leaves it partly filled, with Bi)", "SrMg₂Bi₂ ends, before relaxing and in one cell of its face, in Mg, Bi at 1.0 Å, Sr at 3.0 Å"], "other_endings": [], "bonding": "shortest distance across 1.94 Å (Mg–O, the film's atom first); contacts within 1.17 times their covalent radii and 0.7 Å of both atoms' shortest: Mg–O 14.3 per nm² at 1.94–2.39 Å, Bi–Bi 8.3 per nm² at 3.02–3.45 Å, Sr–Bi 1.2 per nm² at 3.71 Å", "structure": {"cell_A": [[4.963, 0.0, 0.0], [0.0, 16.902, 0.0], [0.0, 0.0, 60.48]], "symbols": "Bi O O O O Ta Ta O O O O Bi Bi O O O O Ta Ta O O O O Bi Bi O O O O Ta Ta O O O O Bi Bi O O O O Ta Ta O O O O Bi Bi O O O O Ta Ta O O O O Bi Bi O O O O Ta Ta O O O O Bi Bi O O O O Ta Ta O O O O Bi Bi O O O O Ta Ta O O O O Bi Bi O O O O Ta Ta O O O O Bi Bi O O O O Ta Ta O O O O Bi Bi O O O O Ta Ta O O O O Bi Bi O O O O Ta Ta O O O O Bi Mg Bi Sr Bi Mg Mg Bi Sr Bi Mg Mg Bi Sr Bi Mg Mg Bi Sr Bi Mg Mg Bi Sr Bi Mg Mg Bi Sr Bi Mg Mg Bi Sr Bi Mg Mg Bi Sr Bi Mg Mg Bi Sr Bi Mg Mg Bi Sr Bi Mg Mg Bi Sr Bi Mg Mg Bi Sr Bi Mg", "substrate_atoms": 144, "positions_from_the_learned_potential_A": [[3.58, 4.12, 7.65], [0.3, 5.0, 8.37], [4.35, 2.3, 8.23], [2.44, 0.7, 9.48], [2.58, 3.68, 9.45], [3.71, 1.94, 10.03], [1.13, 4.87, 10.11], [4.94, 0.69, 10.79], [0.06, 3.45, 10.75], [2.02, 5.13, 11.9], [2.87, 2.34, 11.8], [3.6, 4.23, 13.0], [1.36, 1.41, 13.0], [2.92, 0.49, 14.14], [2.04, 3.31, 14.14], [4.93, 4.84, 15.29], [0.04, 2.02, 15.29], [1.24, 3.58, 15.93], [3.72, 0.76, 15.93], [2.52, 4.84, 16.58], [2.45, 2.02, 16.58], [4.52, 0.49, 17.73], [0.44, 3.31, 17.73], [3.84, 4.23, 18.87], [1.12, 1.41, 18.87], [0.44, 5.14, 20.02], [4.52, 2.33, 20.02], [2.45, 0.79, 21.17], [2.52, 3.61, 21.17], [3.72, 2.05, 21.81], [1.24, 4.87, 21.81], [0.04, 0.79, 22.46], [4.93, 3.61, 22.46], [2.04, 5.14, 23.61], [2.92, 2.33, 23.61], [3.6, 4.23, 24.75], [1.36, 1.41, 24.75], [2.87, 0.43, 25.95], [2.07, 3.28, 25.94], [4.87, 4.79, 27.03], [0.06, 1.97, 26.92], [1.16, 3.56, 27.71], [3.71, 0.88, 27.71], [2.42, 4.87, 28.36], [2.53, 2.14, 28.43], [4.63, 0.4, 29.29], [0.23, 3.16, 29.37], [1.1, 1.5, 30.78], [3.58, 9.75, 7.65], [0.3, 10.63, 8.37], [4.35, 7.93, 8.23], [2.44, 6.33, 9.48], [2.58, 9.31, 9.45], [3.71, 7.57, 10.03], [1.13, 10.5, 10.11], [4.94, 6.33, 10.79], [0.06, 9.09, 10.75], [2.02, 10.76, 11.9], [2.87, 7.98, 11.8], [3.6, 9.86, 13.0], [1.36, 7.04, 13.0], [2.92, 6.13, 14.14], [2.04, 8.94, 14.14], [4.93, 10.47, 15.29], [0.04, 7.66, 15.29], [1.24, 9.22, 15.93], [3.72, 6.4, 15.93], [2.52, 10.47, 16.58], [2.45, 7.66, 16.58], [4.52, 6.13, 17.73], [0.44, 8.94, 17.73], [3.84, 9.86, 18.87], [1.12, 7.04, 18.87], [0.44, 10.78, 20.02], [4.52, 7.96, 20.02], [2.45, 6.43, 21.17], [2.52, 9.24, 21.17], [3.72, 7.69, 21.81], [1.24, 10.5, 21.81], [0.04, 6.43, 22.46], [4.93, 9.24, 22.46], [2.04, 10.78, 23.61], [2.92, 7.96, 23.61], [3.6, 9.86, 24.75], [1.36, 7.04, 24.75], [2.88, 6.15, 25.97], [2.03, 8.98, 25.88], [4.78, 10.31, 27.14], [0.23, 7.48, 27.08], [1.21, 9.11, 27.71], [3.75, 6.39, 27.75], [2.33, 10.59, 28.38], [2.79, 7.95, 28.37], [4.42, 5.97, 29.5], [0.49, 8.83, 29.44], [0.98, 6.95, 30.89], [3.58, 15.39, 7.65], [0.3, 16.27, 8.37], [4.35, 13.57, 8.23], [2.44, 11.96, 9.48], [2.58, 14.94, 9.45], [3.71, 13.21, 10.03], [1.13, 16.13, 10.11], [4.94, 11.96, 10.79], [0.06, 14.72, 10.75], [2.02, 16.4, 11.9], [2.87, 13.61, 11.8], [3.6, 15.49, 13.0], [1.36, 12.68, 13.0], [2.92, 11.76, 14.14], [2.04, 14.58, 14.14], [4.93, 16.11, 15.29], [0.04, 13.29, 15.29], [1.24, 14.85, 15.93], [3.72, 12.03, 15.93], [2.52, 16.11, 16.58], [2.45, 13.29, 16.58], [4.52, 11.76, 17.73], [0.44, 14.58, 17.73], [3.84, 15.49, 18.87], [1.12, 12.68, 18.87], [0.44, 16.41, 20.02], [4.52, 13.59, 20.02], [2.45, 12.06, 21.17], [2.52, 14.88, 21.17], [3.72, 13.32, 21.81], [1.24, 16.14, 21.81], [0.04, 12.06, 22.46], [4.93, 14.88, 22.46], [2.04, 16.41, 23.61], [2.92, 13.59, 23.61], [3.6, 15.49, 24.75], [1.36, 12.68, 24.75], [2.94, 11.8, 25.93], [2.06, 14.55, 25.93], [4.83, 15.94, 27.08], [0.28, 13.06, 27.18], [1.26, 14.86, 27.69], [3.77, 11.99, 27.67], [2.46, 16.13, 28.4], [2.72, 13.44, 28.4], [4.32, 11.54, 29.56], [0.47, 14.36, 29.49], [1.29, 12.37, 30.0], [3.94, 8.46, 52.83], [1.46, 9.86, 52.34], [1.47, 7.05, 50.25], [3.95, 8.45, 48.25], [1.47, 9.85, 47.33], [3.95, 8.45, 45.32], [1.46, 9.86, 44.4], [1.47, 7.04, 42.42], [3.95, 8.45, 40.44], [1.47, 9.85, 39.52], [3.95, 8.45, 37.5], [1.46, 9.86, 36.58], [1.38, 6.94, 34.55], [3.69, 8.33, 32.42], [3.65, 9.54, 29.6], [1.46, 12.68, 52.83], [3.95, 14.08, 52.34], [3.95, 11.27, 50.25], [1.47, 12.68, 48.25], [3.95, 14.08, 47.33], [1.47, 12.68, 45.32], [3.95, 14.08, 44.4], [3.95, 11.27, 42.42], [1.47, 12.68, 40.44], [3.95, 14.08, 39.52], [1.47, 12.68, 37.5], [3.95, 14.08, 36.58], [3.97, 10.99, 34.58], [1.5, 12.68, 33.06], [3.99, 14.08, 32.68], [3.94, 0.01, 52.83], [1.46, 1.41, 52.34], [1.47, 15.5, 50.25], [3.95, 0.0, 48.25], [1.47, 1.4, 47.33], [3.95, 0.0, 45.32], [1.46, 1.4, 44.4], [1.47, 15.49, 42.42], [3.95, 0.0, 40.44], [1.47, 1.4, 39.52], [3.95, 0.0, 37.5], [1.46, 1.4, 36.58], [1.44, 15.66, 34.7], [3.78, 16.9, 32.46], [3.87, 15.54, 29.66], [1.46, 4.23, 52.83], [3.95, 5.63, 52.34], [3.95, 2.82, 50.25], [1.47, 4.23, 48.25], [3.95, 5.63, 47.33], [1.47, 4.23, 45.32], [3.95, 5.63, 44.4], [3.95, 2.82, 42.42], [1.47, 4.23, 40.44], [3.95, 5.63, 39.52], [1.47, 4.23, 37.5], [3.95, 5.63, 36.58], [4.09, 2.85, 34.38], [1.72, 4.12, 32.38], [3.6, 4.2, 29.88]], "relaxed_positions_A": [[3.58, 4.12, 7.65], [0.3, 5.0, 8.37], [4.35, 2.3, 8.23], [2.44, 0.7, 9.48], [2.58, 3.68, 9.45], [3.71, 1.94, 10.03], [1.13, 4.87, 10.11], [4.94, 0.69, 10.79], [0.06, 3.45, 10.75], [2.02, 5.13, 11.9], [2.87, 2.34, 11.8], [3.6, 4.23, 13.0], [1.36, 1.41, 13.0], [2.92, 0.49, 14.14], [2.04, 3.31, 14.14], [4.93, 4.84, 15.29], [0.04, 2.02, 15.29], [1.24, 3.58, 15.93], [3.72, 0.76, 15.93], [2.52, 4.84, 16.58], [2.45, 2.02, 16.58], [4.52, 0.49, 17.73], [0.44, 3.31, 17.73], [3.84, 4.23, 18.87], [1.12, 1.41, 18.87], [0.44, 5.14, 20.02], [4.52, 2.33, 20.02], [2.45, 0.79, 21.17], [2.52, 3.61, 21.17], [3.72, 2.05, 21.81], [1.24, 4.87, 21.81], [0.04, 0.79, 22.46], [4.93, 3.61, 22.46], [2.04, 5.14, 23.61], [2.92, 2.33, 23.61], [3.6, 4.23, 24.75], [1.36, 1.41, 24.75], [2.92, 0.45, 25.92], [2.05, 3.27, 25.91], [4.8, 4.71, 27.02], [0.15, 1.84, 26.95], [1.13, 3.51, 27.71], [3.69, 0.85, 27.75], [2.35, 4.88, 28.33], [2.62, 2.21, 28.45], [4.52, 0.27, 29.33], [0.23, 3.1, 29.35], [1.0, 1.42, 30.86], [3.58, 9.75, 7.65], [0.3, 10.63, 8.37], [4.35, 7.93, 8.23], [2.44, 6.33, 9.48], [2.58, 9.31, 9.45], [3.71, 7.57, 10.03], [1.13, 10.5, 10.11], [4.94, 6.33, 10.79], [0.06, 9.09, 10.75], [2.02, 10.76, 11.9], [2.87, 7.98, 11.8], [3.6, 9.86, 13.0], [1.36, 7.04, 13.0], [2.92, 6.13, 14.14], [2.04, 8.94, 14.14], [4.93, 10.47, 15.29], [0.04, 7.66, 15.29], [1.24, 9.22, 15.93], [3.72, 6.4, 15.93], [2.52, 10.47, 16.58], [2.45, 7.66, 16.58], [4.52, 6.13, 17.73], [0.44, 8.94, 17.73], [3.84, 9.86, 18.87], [1.12, 7.04, 18.87], [0.44, 10.78, 20.02], [4.52, 7.96, 20.02], [2.45, 6.43, 21.17], [2.52, 9.24, 21.17], [3.72, 7.69, 21.81], [1.24, 10.5, 21.81], [0.04, 6.43, 22.46], [4.93, 9.24, 22.46], [2.04, 10.78, 23.61], [2.92, 7.96, 23.61], [3.6, 9.86, 24.75], [1.36, 7.04, 24.75], [2.9, 6.14, 25.94], [2.02, 8.97, 25.86], [4.8, 10.29, 27.12], [0.25, 7.42, 27.09], [1.2, 9.06, 27.71], [3.73, 6.35, 27.76], [2.39, 10.55, 28.28], [2.81, 7.92, 28.36], [4.37, 5.89, 29.49], [0.51, 8.86, 29.45], [0.99, 6.87, 30.88], [3.58, 15.39, 7.65], [0.3, 16.27, 8.37], [4.35, 13.57, 8.23], [2.44, 11.96, 9.48], [2.58, 14.94, 9.45], [3.71, 13.21, 10.03], [1.13, 16.13, 10.11], [4.94, 11.96, 10.79], [0.06, 14.72, 10.75], [2.02, 16.4, 11.9], [2.87, 13.61, 11.8], [3.6, 15.49, 13.0], [1.36, 12.68, 13.0], [2.92, 11.76, 14.14], [2.04, 14.58, 14.14], [4.93, 16.11, 15.29], [0.04, 13.29, 15.29], [1.24, 14.85, 15.93], [3.72, 12.03, 15.93], [2.52, 16.11, 16.58], [2.45, 13.29, 16.58], [4.52, 11.76, 17.73], [0.44, 14.58, 17.73], [3.84, 15.49, 18.87], [1.12, 12.68, 18.87], [0.44, 16.41, 20.02], [4.52, 13.59, 20.02], [2.45, 12.06, 21.17], [2.52, 14.88, 21.17], [3.72, 13.32, 21.81], [1.24, 16.14, 21.81], [0.04, 12.06, 22.46], [4.93, 14.88, 22.46], [2.04, 16.41, 23.61], [2.92, 13.59, 23.61], [3.6, 15.49, 24.75], [1.36, 12.68, 24.75], [2.98, 11.84, 25.91], [2.0, 14.58, 25.88], [4.7, 15.77, 27.18], [0.38, 12.94, 27.19], [1.24, 14.79, 27.68], [3.78, 11.96, 27.68], [2.32, 16.2, 28.32], [2.88, 13.56, 28.38], [4.28, 11.52, 29.59], [0.54, 14.3, 29.5], [1.26, 12.3, 30.06], [3.89, 8.41, 52.82], [1.41, 9.81, 52.32], [1.42, 7.0, 50.24], [3.89, 8.4, 48.24], [1.41, 9.81, 47.31], [3.89, 8.41, 45.3], [1.41, 9.81, 44.38], [1.41, 7.0, 42.4], [3.89, 8.4, 40.42], [1.41, 9.81, 39.5], [3.89, 8.41, 37.48], [1.41, 9.81, 36.56], [1.36, 6.9, 34.57], [3.66, 8.29, 32.42], [3.65, 9.51, 29.6], [1.41, 12.64, 52.82], [3.89, 14.04, 52.32], [3.9, 11.23, 50.24], [1.41, 12.63, 48.24], [3.9, 14.03, 47.31], [1.41, 12.63, 45.3], [3.89, 14.03, 44.38], [3.89, 11.22, 42.4], [1.41, 12.63, 40.42], [3.9, 14.03, 39.5], [1.41, 12.63, 37.48], [3.89, 14.03, 36.56], [3.9, 10.96, 34.59], [1.4, 12.66, 33.05], [3.92, 14.07, 32.55], [3.89, -0.04, 52.82], [1.41, 1.36, 52.32], [1.42, 15.45, 50.24], [3.89, -0.05, 48.24], [1.41, 1.36, 47.31], [3.89, -0.04, 45.3], [1.41, 1.36, 44.38], [1.41, 15.45, 42.4], [3.89, -0.05, 40.42], [1.41, 1.36, 39.5], [3.89, -0.04, 37.48], [1.41, 1.36, 36.56], [1.36, 15.64, 34.7], [3.69, 16.88, 32.47], [3.79, 15.29, 29.34], [1.41, 4.19, 52.82], [3.89, 5.59, 52.32], [3.9, 2.77, 50.24], [1.41, 4.18, 48.24], [3.9, 5.58, 47.31], [1.41, 4.18, 45.3], [3.89, 5.58, 44.38], [3.89, 2.77, 42.4], [1.41, 4.18, 40.42], [3.9, 5.58, 39.5], [1.41, 4.18, 37.48], [3.89, 5.58, 36.56], [4.06, 2.81, 34.38], [1.73, 4.1, 32.35], [3.54, 4.08, 29.79]], "largest_force_eV_per_A": 0.066}, "notes_on_the_results": {"warnings": ["BiTaO₄'s bare levels, and so the dipole, are those of its partly filled plane, and may be far from a real surface's. So may the line-up, where the crystals hardly bond.", "The joined cell has rearranged, moving an atom of Mg in SrMg₂Bi₂ by 4.6 Å, and another search could end elsewhere.", "The crystals have begun to react or mix, and the values include that. These atoms have lost at least half of their shortest bonds to their own crystal, and are bonded to the other: 2 Bi of SrMg₂Bi₂ (from Mg to Bi) and 3 Mg of SrMg₂Bi₂ (from Bi to O).", "The comparison with measurements had no search of the whole zone, and took every spin–orbit shift from r²SCAN, so it doesn't test how the edges of BiTaO₄ and SrMg₂Bi₂ are found here."]}, "run_times": ["structure search with the learned potential PET-MAD and D3 (204 atoms): 799 s on 16 vCPUs (AMD EPYC).", "r²SCAN+rVV10 potentials and edges of a bulk crystal in our DFT code, 2 runs (5 to 24 atoms): 5 to 6 s each on 16 vCPUs (AMD EPYC).", "HSE06 band edges of a bulk crystal in our DFT code (24 atoms): 16 s on 60 vCPUs (AMD EPYC).", "HSE06 band edges of a bulk crystal in our DFT code (5 atoms): 10 s on 16 vCPUs (AMD EPYC).", "r²SCAN+rVV10 relaxation of a slab in our DFT code, 3 runs (60 to 204 atoms): 108 to 1,853 s each on 16 vCPUs (AMD EPYC, Intel Xeon).", "r²SCAN+rVV10 single point of a slab in our DFT code, 3 runs (60 to 204 atoms): 80 to 762 s each on 16 vCPUs (AMD EPYC, Intel Xeon).", "HSE06 band edges of BiTaO₄, at listed points and over the zone, in our DFT code (24 atoms): 24 s on 16 vCPUs (AMD EPYC).", "HSE06 band edges of BiTaO₄ over the zone, without and with spin–orbit coupling, each started from r²SCAN, in our DFT code (24 atoms): 418 s on 16 vCPUs (Intel Xeon).", "HSE06 band edges of SrMg₂Bi₂, at listed points and over the zone, in our DFT code (5 atoms): 22 s on 16 vCPUs (Intel Xeon).", "HSE06 band edges of SrMg₂Bi₂ over the zone, without and with spin–orbit coupling, each started from r²SCAN, in our DFT code (5 atoms): 219 s on 16 vCPUs (Intel Xeon)."]}